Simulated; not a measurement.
{"formula": "Sc5Cu2Al4", "space_group": "Pbam", "property": "plasma frequency and Fermi velocity", "method": {"name": "r²SCAN", "program": "The DFT code and BoltzTraP2 26.3.1", "known_error": "In our tests on 28 metals, its plasma frequencies missed the measured ones by 13% in the median and were mostly too high, most of all in the magnets Fe and FeSn, at 1.7 and 2.6 times the measured."}, "notes": ["BoltzTraP2 interpolated the bands from 665 irreducible k-points. The sums over the Fermi surface are at 300 K, without spin–orbit coupling. The plasma frequency is Drude's, unscreened. All electrons are taken to have one mean free path λ, which isn't calculated. Correlations that make electrons heavier are left out."], "structure": {"cell": {"a": 7.371, "b": 16.61, "c": 3.265}, "sites": [["Sc", "2a", 0, 0, 0], ["Sc", "4g", 0.1246, 0.423, 0], ["Sc", "4g", 0.2344, 0.218, 0], ["Cu", "4h", 0.0236, 0.305, 0.5], ["Al", "4h", 0.0786, 0.8484, 0.5], ["Al", "4h", 0.2087, 0.5717, 0.5]], "relaxed_in": "r²SCAN", "starting_structure": "a guess, made by putting other elements into another crystal's structure, and relaxing or resizing it with learned potentials"}, "values": {"plasma_frequency_eV": 2.69, "rms_fermi_velocity_1e5_m_per_s": 2.91, "resistivity_times_mean_free_path_1e-16_ohm_m2": 23.8, "lowest_plasma_frequency_eV": 1.37, "highest_plasma_frequency_eV": 3.67, "resistivity_times_mean_free_path_along_best_axis_1e-16_ohm_m2": 14.2, "resistivity_times_mean_free_path_along_worst_axis_1e-16_ohm_m2": 65.9}, "ground_state": {"method": "r²SCAN", "program": "dft", "energy_above_hull_meV_per_atom": 0, "magnetic_order": "none"}, "notes_on_the_results": {"notes": ["The plasma frequency is 3.67 eV along c, 2.54 along a and 1.37 along b, with a root mean square of 2.69. On their own k-mesh, these sums have 0.60 states per eV and atom at the Fermi level.", "The resistivity times λ is 14.2 × 10⁻¹⁶ Ω m² along c, 24.7 along a and 65.9 along b, with a harmonic mean of 23.8."]}, "run_times": {"this_property": ["r²SCAN single point with band energies, 7 runs (22 atoms, 120 k-points): from 18 s (bands at 51 k-points) to 72 s (bands at 665 k-points) on 16 vCPUs (AMD EPYC), summing to 5.8 min.", "BoltzTraP2, band interpolation and Boltzmann transport, 4 runs (22 atoms, 12 bands): from 3 s (51 irreducible k-points) to 6 s (665 irreducible k-points) on 4 vCPUs (AMD EPYC), summing to 16 s.", "Together these used 94 vCPU-minutes."]}}